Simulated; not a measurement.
{"material": "I4/mcm Hf₂Ge(112) on C2/c Ta₂O₅(100)", "family": "metals on semiconductors and insulators", "design": {"substrate": "Ta2O5", "film": "Hf2Ge", "fit": 1}, "method": "One abrupt interface between two stoichiometric slabs in vacuum, at 0 K, with the film strained to the substrate. Indices are on the axes of each space group's standard setting. Each crystal was relaxed beforehand in r²SCAN+rVV10 in VASP. The learned potential PET-MAD ranked its faces and endings, and with D3 chose the arrangement, and but for magnetic metals and some other magnets set the film's thinning and inner displacements and each slab's far face, which DFT holds as they are. r²SCAN+rVV10 in our DFT code (PAW, 480 eV, dipole correction) relaxed up to 6 Å on each side of the interface, and the same atoms of each slab alone, for up to three pairs of endings. The values are those of the pair with the highest work of separation less the cost of its two cuts, which is the potential's less what the bare slabs gain in DFT. Band edges are those of the unstrained bulk crystals in HSE06, plus any spin–orbit shift from r²SCAN in VASP, lined up by the atoms' potentials in each slab's middle, and followed to the interface along any field there.", "check_against_measurements": {"summary": "The barriers were compared with published measurements on 249 pairs, whatever face was measured and with a pair's two barriers related by its measured gap, and were 0.45 eV off for electrons and 0.53 for holes (root mean square), with the largest misses on wide gaps. Their differences between two substrates under one metal beat predicting none, though for electrons only narrowly without the gaps of over 5 eV, but those between two metals on one substrate didn't: they were 0.44 eV off against 0.38, though 70% of those measured at 0.2 eV or more had the right sign. The works were compared with those of 62 pairs, mostly from liquid drops on ceramics or glass and then raised by 28% (the median by which the solid metals' calculated surface energies exceed their liquids' measured surface tensions), and were 0.76 J/m² too high on average, most of all on nitrides, SiC and diamond, and their differences were worse than predicting none (1.04 against 0.54 J/m²). The dipole is unchecked. Where two metals' barriers were calculated to differ by 0.65 eV or more, the measured difference was typically a third of that, so a ranking of metals is the calculation's, and may not hold in real contacts. The 25 electron barriers that were calculated at 0.6 eV or less, with 1.5 eV or more for holes, were 0.5 eV too low on average. About a fifth of the library was added after this comparison: most of its magnets, ordered alloys and semimetals, every crystal of over 24 atoms, and those with Pr, Nd or a noble gas. Eleven electron barriers with those metals, seven of them Cr's, were then 0.77 eV off, or 0.43 without Cr on BN, which was 2.2 eV too low. Three more were stopped unfinished.", "properties": {"electron barrier": {"bar": "missed, with an error in a change of substrate of 0.63 eV, against a bar of 0.40 and 1.31 for predicting no change", "least_change_taken_as_resolved": "0.65 eV"}, "hole barrier": {"bar": "missed, with an error in a change of substrate of 0.80 eV, against a bar of 0.40 and 1.71 for predicting no change", "least_change_taken_as_resolved": "0.8 eV"}}, "failed": {"a barrier's change between two metals on one substrate": "an error of 0.44 eV, against a bar of 0.40 and 0.38 for predicting no change", "work of separation": "an error in a change of 1.04 J/m², against a bar of 0.45 and 0.54 for predicting no change"}}, "known_limit": "Against measurements of liquid metals on crystals with a gap, this method's works of separation did worse than predicting no change. They are those of ideal, clean faces, and can be many times the measured ones, above all on diamond, SiC and nitrides. Our DFT code often warns that a k-mesh, which is shifted off Γ, lacks the crystal's symmetry. For 107 bulk crystals with that warning, the HSE06 gaps were within 0.1 eV of VASP's. Its effect on the slabs is untested.", "warnings": ["This is the B form of Ta₂O₅, which is made under pressure, and not the form of usual films.", "Nothing tests how far the two crystals would react in time, or whether this interface could be grown. Other faces, endings or oxygen contents can give very different values."], "substrate": {"formula": "Ta2O5", "space_group": "C2/c", "lattice_lengths_A": [12.798, 4.838, 5.511], "face": "(100)", "cells_in_the_ending": 1, "outer_planes_before_relaxing": "O₂, Ta₂ at 0.8 Å, O₂ at 1.2 Å, O₂ at 2.5 Å", "on_the_relaxed_bare_face": "each element's outermost atom lies at a depth of 0.0 Å for O and 0.8 Å for Ta", "hse06_gap_eV": 4.69, "r2scan_rvv10_gap_without_spin_orbit_coupling_eV": 3.68, "spin_orbit_coupling_included": true, "bare_ionisation_energy_eV": 8.87, "bare_electron_affinity_eV": 4.18}, "film": {"formula": "Hf2Ge", "space_group": "I4/mcm", "lattice_lengths_A": [6.576, 6.576, 5.258], "face": "(112)", "cells_in_the_ending": 1, "outer_planes_before_relaxing": "Hf, Hf at 0.9 Å, Hf₂Ge₂ at 1.6 Å, Hf at 2.3 Å", "on_the_relaxed_bare_face": "each element's outermost atom lies at a depth of 0.0 Å for Hf and 1.1 Å for Ge", "note": "The lattice lengths are the unstrained crystal's, and the bare levels the strained film's.", "bare_work_function_eV": 3.32}, "fit": "1 cell of Hf₂Ge(112) on 2 of Ta₂O₅(100), with [11-1] along [001], in 53.3 Å² and 120 atoms; the film is strained by +4.0% and +3.2% in the plane and −1.6% along its normal", "values": {"electron_barrier_eV": 0.55, "hole_barrier_eV": 4.14, "work_of_separation_J_per_m2": 2.23, "shortest_distance_across_A": 2.05, "interface_dipole_eV": -1.41}, "standard_errors": {"work_of_separation_J_per_m2": 0.11, "electron_barrier_eV": 0.17, "hole_barrier_eV": 0.17, "interface_dipole_eV": 0.04, "shortest_distance_across_A": 0.01}, "definitions": {"electron_barrier_eV": "The substrate's conduction edge less the Fermi level.", "hole_barrier_eV": "The Fermi level less the substrate's valence edge.", "work_of_separation_J_per_m2": "The energy to part the interface into two relaxed slabs, with the film still strained.", "shortest_distance_across_A": "The shortest distance between an atom of the substrate and one of the film.", "interface_dipole_eV": "How far joining raises the film's levels against the substrate's, from where a common vacuum level puts them.", "standard_errors": "Rough allowances for tied endings, a field in a slab, charge in r²SCAN's bands or a semimetal's gap on the k-mesh. They aren't statistical, and leave out the method's own error."}, "search": ["the learned potential PET-MAD, with D3's dispersion, relaxed 48 placings of 3 pairs of endings, and has a work of separation of 2.08 J/m² for this one", "Ta₂O₅ ends, before relaxing and in one cell of its face, in O₂, Ta₂ at 0.8 Å, O₂ at 1.2 Å, O₂ at 2.5 Å", "Hf₂Ge ends, before relaxing and in one cell of its face, in Hf, Hf at 0.9 Å, Hf₂Ge₂ at 1.6 Å, Hf at 2.3 Å"], "other_endings": ["in the same DFT with Hf₂Ge ending in Hf, Hf₂Ge₂ at 0.7 Å, Hf at 1.4 Å, Hf at 2.3 Å, which ranks 0.07 J/m² behind: electron barrier 0.89 eV, hole barrier 3.80 eV, dipole −1.34 eV and work of separation 2.02 J/m², with a bare work function of 3.73 eV for Hf₂Ge and Hf–O nearest across (its joined cell's furthest atom, of O, moved 1.11 Å; less sure, for the start of a reaction or of mixing)", "in the same DFT with Hf₂Ge ending in Hf₂Ge₂, Hf at 0.7 Å, Hf at 1.6 Å, Hf₂Ge₂ at 2.3 Å, which ranks 0.47 J/m² behind: electron barrier 0.47 eV, hole barrier 4.21 eV, dipole −0.79 eV and work of separation 1.77 J/m², with a bare work function of 3.87 eV for Hf₂Ge and Hf–O nearest across (its joined cell's furthest atom, of O, moved 1.17 Å)", "another pair of endings ties with the first, in this ranking or in the potential's alone, so its values could have come first"], "bonding": "shortest distance across 2.05 Å (Hf–O, the film's atom first); contacts within 1.17 times their covalent radii and 0.7 Å of both atoms' shortest: Hf–O 16.9 per nm² at 2.05–2.78 Å, Ge–Ta 3.8 per nm² at 2.94–3.07 Å, Hf–Ta 3.8 per nm² at 3.35–3.62 Å", "structure": {"cell_A": [[0.0, 5.511, 0.0], [-9.676, 0.0, 0.0], [0.0, 0.0, 44.8]], "symbols": "O O Ta Ta O O O O O O Ta Ta O O O O Ta Ta O O O O O O Ta Ta O O O O Ta Ta O O O O O O Ta Ta O O O O Ta Ta O O O O O O Ta Ta O O O O Ta Ta O O O O O O Ta Ta O O O O Ta Ta O O O O O O Ta Ta O O Hf Hf Ge Ge Hf Hf Hf Hf Ge Ge Hf Hf Hf Hf Ge Ge Hf Hf Hf Hf Ge Ge Hf Hf Hf Hf Ge Ge Hf Hf Hf Hf Ge Ge Hf Hf", "substrate_atoms": 84, "positions_from_the_learned_potential_A": [[-4.7, 5.14, 6.88], [-0.15, 2.39, 6.88], [-3.76, 3.65, 7.69], [-1.08, 0.89, 7.69], [-2.57, 2.12, 7.69], [-2.28, 4.88, 7.69], [-0.5, 0.99, 9.48], [-4.35, 3.74, 9.48], [-2.14, 2.86, 10.82], [-2.7, 0.11, 10.82], [-1.19, 1.34, 11.22], [-3.64, 4.09, 11.22], [-0.35, 5.05, 12.03], [-4.49, 2.29, 12.03], [-2.07, 1.22, 13.14], [-2.77, 3.98, 13.14], [-1.23, 4.94, 13.95], [-3.61, 2.19, 13.95], [-0.27, 3.41, 14.34], [-4.56, 0.66, 14.34], [-2.88, 2.55, 15.68], [-1.96, 5.3, 15.68], [-4.56, 4.44, 17.03], [-0.27, 1.68, 17.03], [-3.61, 2.91, 17.41], [-1.23, 0.15, 17.41], [-2.77, 1.12, 18.23], [-2.07, 3.88, 18.23], [-4.48, 2.79, 19.35], [-0.34, 0.06, 19.35], [-3.62, 0.99, 20.14], [-1.2, 3.75, 20.1], [-2.68, 4.97, 20.61], [-2.07, 2.21, 20.53], [-0.38, 4.11, 21.86], [-4.16, 1.48, 21.9], [-1.93, 0.38, 23.8], [-2.57, 3.39, 23.48], [-0.81, 4.25, 23.66], [-3.4, 1.63, 23.66], [-0.27, 2.56, 24.54], [-4.5, 5.49, 23.86], [-9.54, 5.14, 6.88], [-4.99, 2.39, 6.88], [-8.6, 3.65, 7.69], [-5.92, 0.89, 7.69], [-7.41, 2.12, 7.69], [-7.12, 4.88, 7.69], [-5.33, 0.99, 9.48], [-9.18, 3.74, 9.48], [-6.98, 2.86, 10.82], [-7.54, 0.11, 10.82], [-6.03, 1.34, 11.22], [-8.48, 4.09, 11.22], [-5.19, 5.05, 12.03], [-9.33, 2.29, 12.03], [-6.91, 1.22, 13.14], [-7.6, 3.98, 13.14], [-6.07, 4.94, 13.95], [-8.44, 2.19, 13.95], [-5.11, 3.41, 14.34], [-9.4, 0.66, 14.34], [-7.72, 2.55, 15.68], [-6.8, 5.3, 15.68], [-9.4, 4.44, 17.03], [-5.11, 1.68, 17.03], [-8.44, 2.91, 17.41], [-6.07, 0.15, 17.41], [-7.6, 1.12, 18.23], [-6.91, 3.88, 18.23], [-9.31, 2.8, 19.35], [-5.18, 0.04, 19.38], [-8.49, 0.99, 20.16], [-6.05, 3.73, 20.07], [-7.53, 4.99, 20.56], [-6.99, 2.21, 20.55], [-5.36, 3.92, 21.87], [-9.17, 1.37, 21.97], [-6.9, 0.38, 23.26], [-7.49, 3.07, 23.89], [-5.97, 4.27, 23.58], [-8.42, 1.35, 23.72], [-4.85, 2.78, 24.55], [-9.0, 5.18, 24.53], [-6.73, 2.99, 37.73], [-0.06, 2.99, 37.72], [-5.83, 0.25, 37.92], [-0.96, 0.24, 37.92], [-3.4, 4.65, 37.13], [-8.24, 0.43, 36.46], [-1.89, 1.77, 35.62], [-4.89, 1.77, 35.62], [-0.97, 4.55, 35.65], [-5.82, 4.55, 35.65], [-8.23, 3.07, 34.98], [-3.4, 4.64, 34.09], [-6.74, 0.42, 33.36], [-0.05, 0.42, 33.37], [-5.83, 3.18, 33.38], [-0.96, 3.18, 33.38], [-3.4, 1.75, 32.71], [-8.23, 3.3, 31.82], [-1.91, 4.62, 31.13], [-4.88, 4.62, 31.14], [-0.99, 1.86, 31.14], [-5.8, 1.86, 31.14], [-8.22, 0.42, 30.46], [-3.39, 1.94, 29.57], [-6.72, 3.28, 28.85], [-0.03, 3.26, 28.88], [-5.82, 0.53, 28.86], [-0.97, 0.51, 28.91], [-3.43, 4.56, 28.26], [-8.23, 0.76, 27.39], [-1.75, 1.95, 26.65], [-4.79, 1.99, 26.6], [-1.06, 4.7, 26.7], [-5.91, 4.74, 26.54], [-8.34, 3.4, 25.96], [-3.36, 4.49, 25.24]], "relaxed_positions_A": [[-4.7, 5.14, 6.88], [-0.15, 2.39, 6.88], [-3.76, 3.65, 7.69], [-1.08, 0.89, 7.69], [-2.57, 2.12, 7.69], [-2.28, 4.88, 7.69], [-0.5, 0.99, 9.48], [-4.35, 3.74, 9.48], [-2.14, 2.86, 10.82], [-2.7, 0.11, 10.82], [-1.19, 1.34, 11.22], [-3.64, 4.09, 11.22], [-0.35, 5.05, 12.03], [-4.49, 2.29, 12.03], [-2.07, 1.22, 13.14], [-2.77, 3.98, 13.14], [-1.23, 4.94, 13.95], [-3.61, 2.19, 13.95], [-0.27, 3.41, 14.34], [-4.56, 0.66, 14.34], [-2.88, 2.55, 15.68], [-1.96, 5.3, 15.68], [-4.56, 4.44, 17.03], [-0.27, 1.68, 17.03], [-3.61, 2.91, 17.41], [-1.23, 0.15, 17.41], [-2.77, 1.12, 18.23], [-2.07, 3.88, 18.23], [-4.48, 2.81, 19.33], [-0.34, 0.07, 19.34], [-3.64, 1.04, 20.17], [-1.2, 3.79, 20.13], [-2.68, 5.0, 20.59], [-2.07, 2.23, 20.53], [-0.35, 4.13, 21.84], [-4.19, 1.51, 21.88], [-1.88, 0.4, 23.83], [-2.53, 3.39, 23.42], [-0.78, 4.25, 23.66], [-3.36, 1.62, 23.69], [-0.24, 2.58, 24.5], [-4.41, 5.46, 23.78], [-9.54, 5.14, 6.88], [-4.99, 2.39, 6.88], [-8.6, 3.65, 7.69], [-5.92, 0.89, 7.69], [-7.41, 2.12, 7.69], [-7.12, 4.88, 7.69], [-5.33, 0.99, 9.48], [-9.18, 3.74, 9.48], [-6.98, 2.86, 10.82], [-7.54, 0.11, 10.82], [-6.03, 1.34, 11.22], [-8.48, 4.09, 11.22], [-5.19, 5.05, 12.03], [-9.33, 2.29, 12.03], [-6.91, 1.22, 13.14], [-7.6, 3.98, 13.14], [-6.07, 4.94, 13.95], [-8.44, 2.19, 13.95], [-5.11, 3.41, 14.34], [-9.4, 0.66, 14.34], [-7.72, 2.55, 15.68], [-6.8, 5.3, 15.68], [-9.4, 4.44, 17.03], [-5.11, 1.68, 17.03], [-8.44, 2.91, 17.41], [-6.07, 0.15, 17.41], [-7.6, 1.12, 18.23], [-6.91, 3.88, 18.23], [-9.31, 2.81, 19.33], [-5.18, 0.05, 19.36], [-8.51, 1.04, 20.2], [-6.05, 3.77, 20.11], [-7.52, 5.01, 20.55], [-7.0, 2.24, 20.53], [-5.35, 3.92, 21.88], [-9.15, 1.38, 21.99], [-6.84, 0.41, 23.24], [-7.48, 3.1, 23.87], [-5.94, 4.29, 23.61], [-8.36, 1.35, 23.76], [-4.85, 2.75, 24.49], [-8.96, 5.18, 24.55], [-6.78, 2.96, 37.71], [-0.11, 2.96, 37.71], [-5.88, 0.22, 37.91], [-1.01, 0.22, 37.9], [-3.44, 4.63, 37.12], [-8.28, 0.41, 36.44], [-1.94, 1.74, 35.61], [-4.94, 1.74, 35.61], [-1.02, 4.53, 35.63], [-5.87, 4.53, 35.64], [-8.28, 3.04, 34.97], [-3.44, 4.61, 34.07], [-6.79, 0.4, 33.35], [-0.09, 0.39, 33.35], [-5.88, 3.15, 33.36], [-1.01, 3.15, 33.36], [-3.45, 1.72, 32.69], [-8.28, 3.27, 31.81], [-1.96, 4.59, 31.12], [-4.93, 4.59, 31.13], [-1.03, 1.83, 31.12], [-5.85, 1.83, 31.12], [-8.27, 0.4, 30.42], [-3.44, 1.89, 29.54], [-6.76, 3.24, 28.81], [-0.07, 3.2, 28.84], [-5.88, 0.5, 28.83], [-1.03, 0.46, 28.9], [-3.49, 4.54, 28.21], [-8.29, 0.73, 27.33], [-1.84, 1.89, 26.66], [-4.84, 1.97, 26.58], [-1.11, 4.65, 26.68], [-5.9, 4.72, 26.52], [-8.36, 3.39, 25.94], [-3.34, 4.43, 25.19]], "largest_force_eV_per_A": 0.069}, "run_times": ["structure search with the learned potential PET-MAD and D3 (120 atoms): 315 s on 16 vCPUs (AMD EPYC).", "r²SCAN+rVV10 potentials and edges of a bulk crystal in our DFT code (14 atoms): 9 s on 16 vCPUs (Intel Xeon).", "HSE06 band edges of a bulk crystal in our DFT code (14 atoms): 10 s on 16 vCPUs (AMD EPYC).", "r²SCAN+rVV10 relaxation of a slab in our DFT code, 7 runs (36 to 120 atoms): 51 to 1,600 s each on 16 vCPUs (AMD EPYC, Intel Xeon).", "r²SCAN+rVV10 single point of a slab in our DFT code, 7 runs (36 to 120 atoms): 58 to 374 s each on 16 vCPUs (AMD EPYC, Intel Xeon)."]}